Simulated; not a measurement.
{"formula": "Bi(CO3)F", "space_group": "P-62m", "property": "lattice thermal conductivity", "of": {"temperature_K": 300}, "method": {"name": "harmonic phonons by finite displacements in r²SCAN", "program": "Our DFT code for the forces and phonopy 4.13 for the interpolation, with our own scripts for the force constants and sums", "known_error": "In our tests of r²SCAN, 11 of 136 crystals with a measured structure had an imaginary mode, and in 7 crystals whose lowest mode was at 20i to 73i cm⁻¹, VASP's lay within 9 cm⁻¹ of it."}, "notes": ["The vibrations are calculated without spin–orbit coupling, which can shift them with such heavy atoms.", "The remaining notes are on the crystal's structure and ground state.", "With spin–orbit coupling a gap in r²SCAN is usually too narrow, so it needn't be nearer the real one than the gap without."], "caution": "Some of these results are doubtful; see the notes after them.", "values": {"conductivity_W_per_m_K": null}, "structure": {"cell": {"a": 7.118, "c": 4.836}, "sites": [["Bi", "3f", 0.3235, 0, 0], ["C", "3g", 0.6077, 0, 0.5], ["O", "3g", 0.4258, 0, 0.5], ["O", "6i", 0.6931, 0, 0.2677], ["F", "1a", 0, 0, 0], ["F", "2c", "1/3", "2/3", 0]], "relaxed_in": "r²SCAN", "starting_structure": "a guess, made by putting other elements into another crystal's structure, and relaxing or resizing it with learned potentials"}, "ground_state": {"method": "r²SCAN", "program": "our DFT code", "energy_above_hull_meV_per_atom": 13, "magnetic_order": "none"}, "notes_on_the_results": {"notes": ["No conductivity was calculated, since the Boltzmann equation needs every phonon to be real.", "There are imaginary modes at 4 of the 4 wavevectors that were calculated. The lowest calculated mode is 129i cm⁻¹ at Γ. It has 77% of its kinetic energy on O and 18% on F. So the crystal would distort at 0 K, unless zero-point motion prevents it. Heat can make such a structure stable, which harmonic phonons can't show.", "The remaining notes are on the crystal's structure and ground state.", "Without spin–orbit coupling, a wide gap in r²SCAN of an oxide of Bi is typically within about 10% of the measured edge of absorption."]}, "run_times": {"this_property": ["Our DFT code, r²SCAN single point, 15 runs (18 atoms, 72 k-points): 16 to 26 s each on 4 vCPUs, summing to 5.5 min.", "Our DFT code, r²SCAN single point, 39 runs (36 atoms, 36 k-points): 10 to 26 s each on 16 vCPUs, summing to 11 min.", "Our DFT code, r²SCAN DFPT permittivity and Born charges with their ground state (18 atoms, 80 k-points, further k-points of its own for the field's response): 11 s on 16 vCPUs (AMD EPYC).", "phonopy, phonon spectrum and thermal properties from given force constants (18 atoms): 8 s on 4 vCPUs (Intel Xeon).", "phonopy, phonon density of states from given force constants (18 atoms): 4 s on 4 vCPUs (Intel Xeon).", "Together these used 3.3 vCPU-hours."]}}